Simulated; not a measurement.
{"material": "perovskite SrHfO₃ with 4 Ca for Sr in 8 formula units, with its cations in a quasi-random order, stress-free", "wanted": "its energy against competing phases", "series": ["perovskite SrMO₃ with 4 Ca for Sr in 8 formula units, with its cations in a quasi-random order, stress-free: M changes", "perovskite SrHfO₃ with 4 M for Sr in 8 formula units, with its cations in a quasi-random order, stress-free: M changes", "perovskite SrHfO₃ with n times 1 Ca for Sr, with its cations in a quasi-random order, stress-free: the share changes", "perovskite AHfO₃ with 4 Ca for A in 8 formula units, with its cations in a quasi-random order, stress-free: A changes"], "method": "Plane-wave PAW DFT in VASP 6.6.1 (a patched build, r10), at 0 K and without spin, in a neutral periodic cell, Sr₄Ca₄Hf₈O₂₄. It has a cutoff of 600 eV, mostly the GW potentials, a correction for Pulay stress, and 8 k-points, moved a quarter of a step off Γ. Its cations' order is the one in that cell whose pair correlations are nearest to a random alloy's. The learned potential PET-MAD searched for distortions from 34 shaken starts, and PBEsol relaxed its lowest 3 minima and went on from the lowest. As the cell repeats, its added Ca atoms form an endless network of sites under 4 Å apart. Each functional relaxed the atoms and the lattice itself, and went on downhill wherever a vibration at Γ was unstable, alone or with a strain, whose stiffness was taken from the learned potential. So only distortions with this cell's period were tried. Each other phase has its own search and relaxations, in a cell and on a k-mesh of its own. HSE06's energies are for the r²SCAN+rVV10 structures, as PBEsol's on a fine k-mesh plus the hybrid's change from it on a coarse one.", "definitions": "A formula unit is that of the undoped host, SrHfO₃, with its share of any added or missing atoms. Energies have no zero-point or thermal part, and no surfaces. A cell's framework is the bonds of the cations on Hf's sites, up to 1.3 times each one's mean length. The cell counts as its phase while it keeps most of the ideal framework's bonds, gains few others, and keeps roughly its shape, so it may be tilted, distorted, or rebuilt around a dopant. Coordinations are Hoppe's effective ones. Other compounds of these elements, which weren't tried, may lie lower.", "known_errors": ["These energies have no check against measurements for such oxides.", "In four cases, finer k-meshes moved these energies by up to 1.5 meV per formula unit (6% of that difference), and HSE06's by up to 4 meV (1% of that one).", "A doped cell is one arrangement, and not an average over them. So the arrangement, and the cell's shape, can decide the sign of a change, and of a trend with the share.", "The learned potential slightly favours polar forms. Of the first 135 cells that were searched again from another seed, two ended lower, by 1 and 4 meV per formula unit. "], "a_formula_unit_could_split_into": {"perovskite SrHfO₃": 0.5, "perovskite CaHfO₃": 0.5}, "its energy over the compounds into which it could split, in meV per formula unit": {"r²SCAN+rVV10": 60.1, "PBEsol": 51.6, "LDA": 55.5, "HSE06": 55.2, "methods_agree_on_the_sign": "yes"}, "each_phase_in_r²SCAN+rVV10": {"perovskite": {"space_group": "Pm", "a_b_c_A": [4.024, 4.027, 4.035], "volume_per_formula_unit_A3": 65.39, "mean_bond_A_and_coordination": {"Sr": [2.608, 7.5], "Ca": [2.498, 6.6], "Hf": [2.079, 6.0]}, "framework's_bonds": {"ideal": 48, "lost": 0, "new": 0}, "largest_shift_from_an_ideal_site_A": 0.61, "HSE06_gap_eV": 6.0}, "perovskite SrHfO₃": {"space_group": "Pnma", "a_b_c_A": [4.078, 4.078, 4.071], "volume_per_formula_unit_A3": 67.69, "mean_bond_A_and_coordination": {"Sr": [2.687, 8.2], "Hf": [2.078, 6.0]}, "framework's_bonds": {"ideal": 24, "lost": 0, "new": 0}, "largest_shift_from_an_ideal_site_A": 0.41, "HSE06_gap_eV": 5.86}, "perovskite CaHfO₃": {"space_group": "Pnma", "a_b_c_A": [3.98, 3.98, 3.971], "volume_per_formula_unit_A3": 62.87, "mean_bond_A_and_coordination": {"Ca": [2.443, 6.4], "Hf": [2.079, 6.0]}, "framework's_bonds": {"ideal": 24, "lost": 0, "new": 0}, "largest_shift_from_an_ideal_site_A": 0.62, "HSE06_gap_eV": 6.17}}, "run_times": ["a search with the learned potential PET-MAD, 3 runs (20 to 40 atoms): 56 to 216 s each on 16 vCPUs (AMD EPYC, Intel Xeon).", "PBEsol relaxation in VASP, 4 runs (40 atoms): 271 to 408 s each on 32 vCPUs (AMD EPYC, Intel Xeon).", "PBEsol forces on displaced atoms in VASP, 8 runs (40 atoms): 1,080 to 2,612 s each on 32 vCPUs (AMD EPYC, Intel Xeon).", "r²SCAN+rVV10 relaxation in VASP (40 atoms): 928 s on 32 vCPUs (Intel Xeon).", "PBEsol permittivity and Born charges by perturbation theory in VASP, 2 runs (40 atoms): 1,540 to 1,830 s each on 32 vCPUs (AMD EPYC, Intel Xeon).", "r²SCAN+rVV10 forces on displaced atoms in VASP, 6 runs (40 atoms): 927 to 1,659 s each on 32 vCPUs (AMD EPYC, Intel Xeon).", "r²SCAN+rVV10 relaxation under constant forces in VASP (40 atoms): 854 s on 32 vCPUs (Intel Xeon).", "r²SCAN+rVV10 levels on a fine mesh in VASP (40 atoms): 575 s on 32 vCPUs (Intel Xeon).", "PBEsol relaxation under constant forces in VASP (40 atoms): 301 s on 32 vCPUs (AMD EPYC).", "PBEsol levels on a fine mesh in VASP, 2 runs (40 atoms): 672 to 877 s each on 32 vCPUs (AMD EPYC).", "LDA relaxation in VASP (40 atoms): 252 s on 32 vCPUs (Intel Xeon).", "LDA forces on displaced atoms in VASP, 5 runs (40 atoms): 222 to 942 s each on 32 vCPUs (AMD EPYC, Intel Xeon).", "LDA permittivity and Born charges by perturbation theory in VASP (40 atoms): 2,201 s on 32 vCPUs (AMD EPYC).", "LDA relaxation under constant forces in VASP (40 atoms): 355 s on 32 vCPUs (AMD EPYC).", "LDA levels on a fine mesh in VASP (40 atoms): 506 s on 32 vCPUs (AMD EPYC).", "HSE06 single point in VASP, 3 runs (20 to 40 atoms): 391 to 1,539 s each on 32 vCPUs (AMD EPYC).", "dielectric-dependent hybrid single point in VASP (40 atoms): 994 s on 32 vCPUs (AMD EPYC).", "PBEsol relaxation in VASP, 4 runs (20 atoms): 111 to 195 s each on 16 vCPUs (AMD EPYC, Intel Xeon).", "PBEsol forces on displaced atoms in VASP, 4 runs (20 atoms): 451 to 791 s each on 16 vCPUs (AMD EPYC, Intel Xeon).", "r²SCAN+rVV10 relaxation in VASP, 2 runs (20 atoms): 703 to 967 s each on 16 vCPUs (AMD EPYC).", "PBEsol permittivity and Born charges by perturbation theory in VASP, 2 runs (20 atoms): 519 to 544 s each on 16 vCPUs (AMD EPYC).", "r²SCAN+rVV10 forces on displaced atoms in VASP, 4 runs (20 atoms): 689 to 811 s each on 16 vCPUs (AMD EPYC).", "LDA relaxation in VASP, 2 runs (20 atoms): 231 to 301 s each on 16 vCPUs (AMD EPYC).", "LDA forces on displaced atoms in VASP, 5 runs (20 atoms): 120 to 584 s each on 16 vCPUs (AMD EPYC).", "PBEsol levels on a fine mesh in VASP, 2 runs (20 atoms): 204 to 229 s each on 16 vCPUs (AMD EPYC)."]}